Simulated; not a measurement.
{"formula": "Sc7RhCl12", "space_group": "R-3", "property": "band gap", "method": {"name": "HSE06, without phonons or spin–orbit coupling", "program": "dft", "known_error": "We have no test on such magnets, and in our tests on 44 magnetic insulators of 3d metals HSE06 missed the measured gap by 0.7 eV on average."}, "notes": ["The least direct gap is taken within one spin.", "HSE06's band edges were sought on its k-mesh, at points where the ground state's bands lie at or near their edges, and where its own levels pointed to a narrower gap. So a place that symmetry doesn't fix is usually taken from those bands, and is only rough.", "Coordinates of k are in the reciprocal axes of the conventional cell.", "The remaining notes are on the crystal's structure and ground state.", "Without a U, r²SCAN can turn an insulating oxide or halide with moments into a metal.", "r²SCAN can give a metal moments that are too large, or that the real one lacks, and can choose the wrong order."], "caution": "The crystal's structure or ground state is in some doubt; see the notes after the results.", "structure": {"cell": {"a": 13.388, "c": 9.138}, "sites": [["Sc", "3a", 0, 0, 0], ["Sc", "18f", 0.0447, 0.1702, 0.3442], ["Rh", "3b", 0, 0, 0.5], ["Cl", "18f", 0.0236, 0.5845, 0.1579], ["Cl", "18f", 0.048, 0.1747, 0.8371]], "relaxed_in": "r²SCAN", "starting_structure": "a guess, made by putting other elements into another crystal's structure, and relaxing or resizing it with learned potentials"}, "values": {"band_gap_eV": 0.55, "gap_type": "indirect", "valence_top_at": "Γ", "conduction_bottom_at": "zone-boundary point k = (0.5, 0.5, 0)", "least_direct_gap_eV": 0.64, "least_direct_gap_at": "near k = (0.74, −0.36, 0.02)", "sizes_of_the_largest_moments_within_atomic_spheres_μB": {"Sc": 0.57}}, "ground_state": {"method": "r²SCAN", "program": "dft", "energy_above_hull_meV_per_atom": 15, "band_gap_eV": 0.0, "magnetic_order": "ferrimagnetic", "kind_of_order_is_decided_in_this_method": false}, "notes_on_the_results": {"notes": ["Both edges belong to the spin of the positive moments.", "The structure was relaxed as a metal's, since r²SCAN leaves it no gap.", "The remaining notes are on the crystal's structure and ground state.", "The magnetic order is undecided, since the lowest states are too close to rank with confidence.", "A distortion to a lower symmetry strains the crystal by up to 0.7% and shifts atoms by up to 0.06 Å, which is averaged out in the structure that is given."]}, "run_times": {"this_property": ["HSE06 single point with band energies, 3 runs (20 atoms, 36 k-points, spin-polarised): from 90 s (bands at 7 k-points) to 2.2 min (bands at 9 k-points) on 32 vCPUs, summing to 5.4 min.", "PBEsol+U single point (20 atoms, 8 k-points, spin-polarised): 25 s on 4 vCPUs (Intel Xeon).", "HSE06 single point (20 atoms, 36 k-points, spin-polarised): 3.0 min on 32 vCPUs (Intel Xeon).", "Together these used 4.5 vCPU-hours."]}}